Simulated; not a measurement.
{"formula": "Mg3Ir2Al7", "space_group": "C2/c", "property": "plasma frequency and Fermi velocity", "method": {"name": "r²SCAN", "program": "The DFT code and BoltzTraP2 26.3.1", "known_error": "In our tests on 28 metals, its plasma frequencies missed the measured ones by 13% in the median and were mostly too high, most of all in the magnets Fe and FeSn, at 1.7 and 2.6 times the measured."}, "notes": ["BoltzTraP2 interpolated the bands from 7729 irreducible k-points. The sums over the Fermi surface are at 300 K, without spin–orbit coupling. The plasma frequency is Drude's, unscreened. All electrons are taken to have one mean free path λ, which isn't calculated. Correlations that make electrons heavier are left out."], "values": {"plasma_frequency_eV": 3.24, "rms_fermi_velocity_1e5_m_per_s": 4.83, "resistivity_times_mean_free_path_1e-16_ohm_m2": 24.2, "lowest_plasma_frequency_eV": 2.61, "highest_plasma_frequency_eV": 3.8, "resistivity_times_mean_free_path_along_best_axis_1e-16_ohm_m2": 19.5, "resistivity_times_mean_free_path_along_worst_axis_1e-16_ohm_m2": 33.6}, "structure": {"cell": {"a": 9.285, "b": 9.53, "c": 9.73, "beta": 93.87}, "sites": [["Mg", "4e", 0, 0.1433, 0.25], ["Mg", "8f", 0.2005, 0.4429, 0.3075], ["Ir", "8f", 0.2461, 0.2774, 0.8481], ["Al", "4e", 0, 0.7631, 0.25], ["Al", "8f", 0.0725, 0.3766, 0.0152], ["Al", "8f", 0.12, 0.0727, 0.9712], ["Al", "8f", 0.2154, 0.3405, 0.5966]], "relaxed_in": "r²SCAN", "starting_structure": "a guess, made by putting other elements into a known structure and scaling its cell"}, "ground_state": {"method": "r²SCAN", "program": "dft", "energy_above_hull_meV_per_atom": 54, "magnetic_order": "none"}, "notes_on_the_results": {"notes": ["The plasma frequency is 3.80 eV along a, 3.19 along b and 2.61 normal to the ab plane, with a root mean square of 3.24. On their own k-mesh, these sums have 0.31 states per eV and atom at the Fermi level.", "The resistivity times λ is 19.5 × 10⁻¹⁶ Ω m² along a, 23.3 along b and 33.6 normal to the ab plane, with a harmonic mean of 24.2."]}, "run_times": {"this_property": ["r²SCAN single point with band energies, 19 runs (24 atoms, 108 k-points): from 13 s (bands at 57 k-points) to 77 s (bands at 1,104 k-points) on 16 vCPUs (AMD EPYC), summing to 17 min.", "BoltzTraP2, band interpolation and Boltzmann transport, 5 runs (24 atoms, 7 bands): from 2 s (57 irreducible k-points) to 29 s (2,647 irreducible k-points) on 4 vCPUs (Intel Xeon), summing to 43 s.", "BoltzTraP2, band interpolation and Boltzmann transport (24 atoms, 7 bands, 7,729 irreducible k-points): 2.5 min on 32 vCPUs (Intel Xeon).", "Together these used 5.8 vCPU-hours."]}}